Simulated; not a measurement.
{"reaction": "Ti(N(CH3)2)3Cp + Al(CH3)3 → Ti(N(CH3)2)2(CH3)Cp + Al(N(CH3)2)(CH3)2", "what": "Exchange of ligands in the gas: N(CH3)2 on Ti changes places with CH3 on the Al of Al(CH3)3.", "abbreviations": {"Cp": "cyclopentadienyl, C5H5"}, "about": "One reaction of two uncharged molecules in the gas. The first is a precursor for atomic layer or chemical vapour deposition, a fragment of one or the product of its earlier exchanges, and the other a co-reactant, etchant, by-product or radical that it may meet. Such reactions run where doses overlap, and are only analogues of those on a surface. The reaction was listed by rule, so the same pair may react faster in another way, and its molecules may never have been made. Each is taken as a monomer, though some, such as BH3 and many of Al's, dimerise. Formulas show which atoms are joined, and no multiple bonds.", "method": {"program": "PySCF 2.15.1, in Gaussian basis sets with density fitting. Elements beyond Kr have scalar-relativistic core potentials, and lighter ones no relativity.", "search": "The learned potential OrbMol-v2 searched each molecule's shapes, conformers and spins. It sought the path from random guesses with the bonds half made, and by drawing the free molecules together, and followed each saddle down on both sides. Isomers of one complex are taken to interconvert freely.", "structures": "The lowest few forms of each molecule and the lowest path's saddles were relaxed in ωB97X-D3(BJ), in def2-TZVP with def2-SVP on C and H. So were that path's intermediates, and the reactants' complex and the deepest one where the potential binds them by over 34 kJ/mol, in one whole spin. That functional also gave the harmonic vibrations (by finite differences), the dipoles, the Mayer bond orders and the Hirshfeld charges, whose free atoms are spherical, spin-restricted Hartree–Fock ones.", "energies": "Single points on those structures in def2-TZVPD, with no counterpoise correction. ωB97M-V is the main method, and each molecule has the spin that is lowest in it. Open shells are unrestricted, and so is a singlet saddle, pair's complex or molecule with a partly filled d shell, where ωB97X-D3(BJ) finds that lower. Those states were tested for stability only in that functional, from which the others start. The d⁰ molecules of Cr, Ru and Os were tested too, unless a doubt says otherwise, but are taken as open shells only where all four functionals prefer that by 8 kJ/mol or more, since exact exchange favours it. Other singlet molecules are restricted and untested. r²SCAN has no exact exchange, and usually puts barriers too low. Spin–orbit coupling is left out, but for the levels of free O, OH and halogen atoms, which are from separate first-order PBE0 runs in our DFT code.", "thermal_terms": "Ideal gases at 1 bar, of rigid rotors with unscaled harmonic vibrations, each in one conformer. The entropy of modes under about 100 cm⁻¹ is damped by Grimme's formula. All the methods share these terms.", "rates": "Transition-state theory from the free reactants over each saddle, with Eckart's tunnelling. That is in series with their meeting, as hard spheres 5 Å across, and with the products' parting, by detailed balance with such a meeting (or for a single product, with its falling apart at kT/h). They're forward rates, in the limit of high pressure, with any complex in a steady state. An error of 10 kJ/mol changes one eightfold at 300 °C. The shared entropies' error can be tenfold too, and isn't in the spread."}, "known_errors": ["Against measurements on small molecules, ωB97M-V missed three of our five marks. Its reaction enthalpies are off by 7 kJ/mol on average (8%) in 27 cases with no transition metal, which passed, and by 20 (24%) in 14 with one, which missed. Its 16 rates of abstraction are off threefold on average, which passed. Its 12 other rates are off twentyfold, and their changes between like cases by 106%, which missed. The worst are its only two of transition metals: Ti(NMe2)4 with NH3 is ten million times too slow, for no known reason, and Fe(CO)4 with H2, which changes spin, 20,000 times too fast. Its 20 activation energies are off by 7 kJ/mol (42%), which missed. In that order CCSD(T), which lacks that Ti case, is off by 6%, 16%, elevenfold, eightfold and 21%. Four more cases have no calculated rate. Nearly all the rates are of silanes and germanes, and none is of Mo, W, Ru, Rh or Ir, nor of an exchange between centres, a silylation, an addition to an oxo or a transfer of O.", "In 47 random cases with a rate, most of them small, a separate search from other random starts gave one over ten times higher in 1 (2%), by 300,000 times, and over ten times lower in 2.", "DFT refines only the potential's lowest saddle for a stage, unless that fails. "], "molecules": {"Ti(N(CH3)2)3Cp": {"spin": "singlet", "reacting_bonds": ["Ti–N 1.91 Å, order 1.00"], "dipole_D": 0.39, "symmetry_number": 1}, "Al(CH3)3": {"spin": "singlet", "reacting_bonds": ["Al–C 1.96 Å, order 1.05"], "dipole_D": 0.01, "symmetry_number": 6}, "Ti(N(CH3)2)2(CH3)Cp": {"spin": "singlet", "reacting_bonds": ["Ti–C 2.12 Å, order 1.16"], "dipole_D": 1.23, "symmetry_number": 1}, "Al(N(CH3)2)(CH3)2": {"spin": "singlet", "reacting_bonds": ["Al–N 1.78 Å, order 1.14"], "charges_e": ["Al +0.57"], "dipole_D": 0.17, "symmetry_number": 2}}, "reaction_enthalpy_at_298_K_kJ_mol": {"ωB97M-V": -8.9, "PW6B95-D3(BJ)": -4.9, "PBE0-D3(BJ)": -2.6, "r²SCAN-D4": -0.2, "range": "8.7 kJ/mol, of values near zero", "signs": "too near zero to tell"}, "of_which_zero_point_kJ_mol": 3.7, "reaction_entropy_at_298_K_J_mol_K": -5.4, "ωB97M-V_reaction_free_energy_at_1_bar_kJ_mol": {"100 °C": -7.5, "200 °C": -7.9, "300 °C": -8.4, "400 °C": -9.0}, "paths": [{"whole_spin": "singlet", "tries": 224, "path": "The lowest found. A lower one may exist.", "stages": [{"saddle_between": "the reactants' complex and the products' complex, by descents in DFT", "imaginary_mode_cm-1": "41i", "enthalpy_over_the_free_reactants_at_298_K_kJ_mol": {"ωB97M-V": -8.4, "PW6B95-D3(BJ)": -18.8, "PBE0-D3(BJ)": -4.8, "r²SCAN-D4": -4.6, "range": "14.2 kJ/mol, 155% of their mean size", "signs": "agree"}, "of_which_zero_point_kJ_mol": 16.2, "entropy_at_298_K_J_mol_K": -251.4, "parting": ["Ti–N 3.22 Å, order 0.10", "Al–C 2.13 Å, order 0.50"], "forming": ["Ti–C 2.35 Å, order 0.71", "Al–N 1.86 Å, order 0.77"], "charge_on_the_first_reactants_atoms_e": 0.18, "structure_Å": "Ti 0.00 0.00 0.00; C -1.15 -1.27 -2.09; H -1.22 -2.34 -2.37; H -1.89 -0.71 -2.69; H -0.15 -0.92 -2.38; N -1.39 -1.08 -0.66; C -2.70 -1.58 -0.29; H -3.49 -1.03 -0.84; H -2.89 -1.47 0.78; H -2.79 -2.65 -0.55; C 3.78 1.91 -0.81; H 4.00 1.01 -1.40; H 4.30 1.81 0.17; H 4.27 2.77 -1.33; N 2.35 2.10 -0.66; C 2.10 3.37 0.00; H 2.52 3.40 1.02; H 2.54 4.23 -0.55; H 1.02 3.56 0.08; C 1.34 -2.60 -0.59; H 1.66 -3.25 0.24; H 1.99 -2.83 -1.46; H 0.31 -2.87 -0.85; N 1.45 -1.20 -0.22; C 2.77 -0.94 0.31; H 3.00 -1.62 1.16; H 2.86 0.10 0.63; H 3.54 -1.12 -0.47; C -0.60 1.70 1.56; H -0.77 2.72 1.22; C -1.57 0.68 1.66; H -2.63 0.78 1.41; C -0.92 -0.50 2.10; H -1.38 -1.48 2.26; C 0.45 -0.20 2.30; H 1.22 -0.90 2.62; C 0.65 1.15 1.95; H 1.60 1.67 1.94; Al 1.37 1.80 -2.21; C 1.97 0.24 -3.27; H 1.23 -0.04 -4.04; H 2.21 -0.67 -2.69; H 2.88 0.54 -3.82; C -0.65 1.68 -1.50; H -0.65 2.76 -1.28; H -1.55 1.29 -1.01; H -0.89 1.58 -2.57; C 1.17 3.43 -3.32; H 0.78 4.30 -2.77; H 0.50 3.27 -4.18; H 2.15 3.73 -3.74"}], "lowest_complexes_found": [{"what": "the reactants' complex", "enthalpy_over_the_free_reactants_at_298_K_kJ_mol": {"ωB97M-V": -93.7, "PW6B95-D3(BJ)": -95.1, "PBE0-D3(BJ)": -85.2, "r²SCAN-D4": -82.3, "range": "12.8 kJ/mol, 14% of their mean size", "signs": "agree"}, "entropy_at_298_K_J_mol_K": -239.0, "parting": ["Ti–N 2.10 Å, order 0.63", "Al–C 1.98 Å, order 1.04"], "forming": ["Ti–C 3.78 Å, order 0.04", "Al–N 2.05 Å, order 0.44"], "charge_on_the_first_reactants_atoms_e": 0.36}]}], "rates": {"°C": [100, 200, 300, 400], "log10_rate_constant_cm3_per_molecule_and_s": {"ωB97M-V": [-18.2, -18.1, -18.0, -17.8], "PW6B95-D3(BJ)": [-16.8, -16.9, -17.0, -17.0], "PBE0-D3(BJ)": [-18.7, -18.5, -18.3, -18.1], "r²SCAN-D4": [-18.7, -18.5, -18.3, -18.1], "range": [1.9, 1.6, 1.3, 1.1]}, "ωB97M-V_log10_chance_per_collision": [-8.7, -8.6, -8.5, -8.4], "ωB97M-V_limited_at_300_°C_by": "a saddle", "ωB97M-V_tunnelling_factor_at_the_highest_saddle": [1.0, 1.0, 1.0, 1.0]}, "doubts": ["Some of these results are doubtful; see the notes after them."], "notes_on_the_results": {"doubts": ["Its highest saddle lies below the free reactants in electronic energy, where transition-state theory overstates the rate. No barrier was sought on the way into the complex before it."]}, "run_times": ["search over shapes, conformers and spins, with the learned potential OrbMol-v2, 2 runs (33 to 38 atoms): 296 to 414 s each on 16 vCPUs (AMD EPYC).", "ωB97X-D3(BJ) relaxations and vibrations, and single points in four functionals, in PySCF, 2 runs (33 to 38 atoms): 4,748 to 7,321 s each on 16 vCPUs (AMD EPYC).", "search over shapes, conformers and spins, with the learned potential OrbMol-v2, 2 runs (13 to 18 atoms): 26 to 38 s each on 4 vCPUs (AMD EPYC).", "ωB97X-D3(BJ) relaxations and vibrations, and single points in four functionals, in PySCF (13 atoms): 320 s on 4 vCPUs (AMD EPYC).", "ωB97X-D3(BJ) relaxations and vibrations, and single points in four functionals, in PySCF (18 atoms): 494 s on 8 vCPUs (Intel Xeon).", "search for a reaction's path, with the learned potential OrbMol-v2 (51 atoms): 4,923 s on 16 vCPUs (AMD EPYC).", "ωB97X-D3(BJ) saddle search and vibrations, and single points in four functionals, in PySCF (51 atoms): 30,103 s on 32 vCPUs (AMD EPYC).", "ωB97X-D3(BJ) relaxation of a complex, its vibrations, and single points in four functionals, in PySCF (51 atoms): 16,028 s on 32 vCPUs (AMD EPYC).", "search for a reaction's path, with the learned potential OrbMol-v2 (51 atoms): 3,837 s on 32 vCPUs (AMD EPYC)."]}